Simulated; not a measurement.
{"what": "Reduction of Ge(IV) with 3 × chloride, at a net charge of −2, to Ge(II), with a proton for each electron", "ligand": {"name": "chloride", "as_a_neutral_molecule": "HCl", "SMILES_without_its_movable_protons,_and_with_its_donors_numbered": "[Cl-:1]"}, "about": "An equilibrium in water at 25 °C and infinite dilution, of the sort that decides what wet etches, cleans and polishes dissolve and keep in solution. A complex here has one central atom, and is given in its lowest form found, with whatever number of bound waters that has. Ions and ligands are crossed to fill series, so many of these species would really precipitate, polymerise or react further, or form too slowly to be seen, and none of that is considered.", "series": ["Reduction of M(IV) with 3 × chloride, at a net charge of −2, to M(II), with a proton for each electron", "Reduction of Ge(IV) with 3 × L, at a net charge of −2, to Ge(II), with a proton for each electron", "Reduction of Ge(IV) with n × chloride, at a net charge of −2, to Ge(II), with a proton for each electron", "Reduction of Ge(IV) with 3 × chloride, at a net charge of q, to Ge(II), with a proton for each electron"], "method": "The learned potential OrbMol-v2, with a cheap continuum and corrections from DFT, searched the number of bound waters, the donors, the protons' places, the shape and the conformation. The lowest forms were then relaxed in B3LYP-D4 by PySCF, in C-PCM water with SMD's radii, with def2-SVP on H to F, def2-TZVP on heavier atoms (less the main groups' f functions), and diffuse functions on N, chalcogens and halogens.", "no_result": "No stable form of Ge(II) with 3 × chloride, at a net charge of −2, was found. As DFT relaxed it: in 6 attempts, a ligand came off the centre. That doesn't show that there is none.", "run_times": ["a search by a learned potential (OrbMol-v2, with a cheap continuum), with single points by B3LYP-D4 in C-PCM water in PySCF, 2 runs (3 to 10 atoms): 18 to 80 s each on 8 vCPUs (AMD EPYC, Intel Xeon).", "relaxation of the likeliest forms by B3LYP-D4 in C-PCM water, in PySCF, 2 runs (9 to 10 atoms): 135 to 259 s each on 8 vCPUs (AMD EPYC, Intel Xeon).", "a search by a learned potential (OrbMol-v2, with a cheap continuum), with single points and forces by B3LYP-D4 in C-PCM water in PySCF, 2 runs (9 to 13 atoms): 106 to 139 s each on 8 vCPUs (AMD EPYC, Intel Xeon).", "relaxation of the likeliest forms by B3LYP-D4 in C-PCM water, in PySCF (3 atoms): 17 s on 4 vCPUs (AMD EPYC).", "vibrations by B3LYP-D4 in C-PCM water, in PySCF, 2 runs (2 to 3 atoms): 5 to 7 s each on 4 vCPUs (AMD EPYC).", "def2-TZVPD single points in PySCF, in four functionals in SMD water, and in ωB97M-V also in C-PCM and a vacuum, 5 runs (2 to 10 atoms): 5 to 301 s each on 4 vCPUs (AMD EPYC, Intel Xeon).", "vibrations by B3LYP-D4 in C-PCM water, in PySCF (10 atoms): 133 s on 16 vCPUs (Intel Xeon).", "a search of outer waters by a learned potential (OrbMol-v2, with a cheap continuum) (46 atoms): 856 s on 32 vCPUs (AMD EPYC).", "relaxation with outer waters by B3LYP-D4 in C-PCM water, in PySCF (46 atoms): 508 s on 16 vCPUs (Intel Xeon).", "vibrations with outer waters by B3LYP-D4 in C-PCM water, in PySCF, 2 runs (46 atoms): 1,394 to 1,932 s each on 32 vCPUs (AMD EPYC).", "def2-TZVPD single points in PySCF, in three functionals in SMD water (46 atoms): 1,126 s on 16 vCPUs (Intel Xeon).", "relaxation by B3LYP-D4 in C-PCM water, in PySCF (2 atoms): 17 s on 4 vCPUs (AMD EPYC)."]}